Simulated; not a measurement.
{"material": "Fd-3m Ge(110) on I-42d CdSnP₂(110)", "family": "junctions of semiconductors and insulators", "design": {"substrate": "CdSnP2", "film": "Ge", "fit": 1}, "method": "One abrupt interface between two stoichiometric slabs in vacuum, at 0 K, with the film strained to the substrate. Indices are on the axes of each space group's standard setting. Each crystal was relaxed beforehand in r²SCAN+rVV10 in VASP. The learned potential PET-MAD ranked its faces and endings, and with D3 chose the arrangement, and but for magnetic metals and some other magnets set the film's thinning and inner displacements and each slab's far face, which DFT holds as they are. r²SCAN+rVV10 in our DFT code (PAW, 480 eV, dipole correction) relaxed up to 6 Å on each side of the interface, and the same atoms of each slab alone, for up to three pairs of endings. The values are those of the pair with the highest work of separation less the cost of its two cuts, which is the potential's less what the bare slabs gain in DFT. Band edges are those of the unstrained bulk crystals in HSE06, plus any spin–orbit shift from r²SCAN in VASP, lined up by the atoms' potentials in each slab's middle, and followed to the interface along any field there.", "check_against_measurements": {"summary": "The valence offsets were compared with published measurements on 103 pairs, whatever face was measured, and the conduction offsets on 40, many of them derived from measured gaps. They were 0.91 and 0.93 eV off (root mean square). Half of the valence offsets were within 0.38 eV, but 19 missed by over 1 eV, and the worst by 3.9 eV. Sorted afterwards, those with a face that is said to be made neutral by a partly filled plane, or with a warning of a field, did no better than predicting no change, and those with a gap of over 6 eV were about 1.2 eV off. The work and the dipole are unchecked. About a fifth of the library was added after this comparison: most of its magnets, ordered alloys and semimetals, every crystal of over 24 atoms, and those with Pr, Nd or a noble gas.", "properties": {"valence offset": {"bar": "missed, with a mean error in a change of 0.92 eV, against a bar of 0.35 and 1.76 for predicting no change", "least_change_taken_as_resolved": "0.95 eV"}, "conduction offset": {"bar": "missed, with a mean error in a change of 0.70 eV, against a bar of 0.35 and 1.42 for predicting no change", "least_change_taken_as_resolved": "0.95 eV"}}}, "known_limit": "Our DFT code often warns that a k-mesh, which is shifted off Γ, lacks the crystal's symmetry. For 107 bulk crystals with that warning, the HSE06 gaps were within 0.1 eV of VASP's. Its effect on the slabs is untested.", "warnings": ["Nothing tests how far the two crystals would react in time, or whether this interface could be grown. Other faces, endings or oxygen contents can give very different values."], "substrate": {"formula": "CdSnP2", "space_group": "I-42d", "lattice_lengths_A": [5.911, 5.911, 11.564], "face": "(110)", "cells_in_the_ending": 1, "outer_planes_before_relaxing": "CdSnP₂, CdSnP₂ at 2.1 Å", "on_the_relaxed_bare_face": "each element's outermost atom lies at a depth of 0.0 Å for P, 0.8 Å for Cd and 0.8 Å for Sn", "hse06_gap_eV": 1.2, "r2scan_rvv10_gap_without_spin_orbit_coupling_eV": 0.82, "spin_orbit_coupling_included": true, "bare_ionisation_energy_eV": 5.6, "bare_electron_affinity_eV": 4.4}, "film": {"formula": "Ge", "space_group": "Fd-3m", "lattice_lengths_A": [5.658, 5.658, 5.658], "face": "(110)", "cells_in_the_ending": 1, "outer_planes_before_relaxing": "Ge₂, Ge₂ at 2.0 Å", "note": "The lattice lengths are the unstrained crystal's, and the bare levels the strained film's.", "hse06_gap_eV": 0.67, "r2scan_rvv10_gap_without_spin_orbit_coupling_eV": 0.44, "spin_orbit_coupling_included": true, "bare_ionisation_energy_eV": 4.87, "bare_electron_affinity_eV": 4.2}, "fit": "2 cells of Ge(110) on 1 of CdSnP₂(110), with [1-12] along [1-11], in 48.3 Å² and 92 atoms; the film is strained by +4.5% and +2.2% in the plane and −1.5% along its normal", "values": {"valence_offset_eV": 0.8, "conduction_offset_eV": 0.27, "work_of_separation_J_per_m2": 1.95, "shortest_distance_across_A": 2.34, "interface_dipole_eV": 0.08, "alignment": "staggered (type II), with the lower conduction edge in CdSnP₂ and the higher valence edge in Ge"}, "standard_errors": {}, "definitions": {"valence_offset_eV": "The film's valence edge less the substrate's.", "conduction_offset_eV": "The film's conduction edge less the substrate's.", "work_of_separation_J_per_m2": "The energy to part the interface into two relaxed slabs, with the film still strained.", "shortest_distance_across_A": "The shortest distance between an atom of the substrate and one of the film.", "interface_dipole_eV": "How far joining raises the film's levels against the substrate's, from where a common vacuum level puts them."}, "search": ["the learned potential PET-MAD, with D3's dispersion, relaxed 32 placings, and has a work of separation of 2.03 J/m² for this one", "CdSnP₂ ends, before relaxing and in one cell of its face, in CdSnP₂, CdSnP₂ at 2.1 Å", "Ge ends, before relaxing and in one cell of its face, in Ge₂, Ge₂ at 2.0 Å", "the far face of Ge, away from the interface, is capped with hydrogen, which the count of atoms includes"], "other_endings": [], "bonding": "shortest distance across 2.34 Å (Ge–P, the film's atom first); contacts within 1.17 times their covalent radii and 0.7 Å of both atoms' shortest: Ge–P 4.1 per nm² at 2.34–2.39 Å, Ge–Cd 2.1 per nm² at 2.58 Å, Ge–Sn 2.1 per nm² at 2.66 Å", "structure": {"cell_A": [[7.135, 0.0, 0.0], [-2.236, 6.775, 0.0], [0.0, 0.0, 57.6]], "symbols": "P Cd Sn P P Cd Sn P P Cd Sn P P Cd Sn P P Cd Sn P P Cd Sn P P Cd Sn P P Cd Sn P P Cd Sn P P Cd Sn P P Cd Sn P Ge Ge Ge Ge Ge Ge Ge Ge Ge Ge Ge Ge Ge Ge Ge Ge Ge Ge Ge Ge Ge Ge H H Ge Ge Ge Ge Ge Ge Ge Ge Ge Ge Ge Ge Ge Ge Ge Ge Ge Ge Ge Ge Ge Ge H H", "substrate_atoms": 44, "positions_from_the_learned_potential_A": [[2.39, 6.08, 6.69], [2.16, 3.69, 7.46], [6.72, 0.17, 7.49], [-0.14, 2.6, 6.96], [-1.05, 5.94, 9.11], [1.39, 6.76, 9.0], [5.98, 3.43, 9.12], [3.62, 2.55, 9.2], [0.04, 2.58, 11.19], [7.12, 0.01, 11.26], [2.43, 3.39, 11.25], [2.46, 5.91, 11.22], [3.6, 2.51, 13.28], [-1.12, 3.39, 13.32], [3.57, -0.0, 13.32], [-1.05, 5.95, 13.35], [2.52, 5.95, 15.37], [2.45, 3.39, 15.41], [0.0, 0.0, 15.41], [0.03, 2.51, 15.44], [-1.08, 5.9, 17.46], [1.33, 6.78, 17.5], [-1.12, 3.39, 17.5], [3.64, 2.57, 17.53], [0.07, 2.57, 19.55], [0.0, 0.0, 19.59], [2.45, 3.39, 19.59], [2.48, 5.9, 19.62], [3.6, 2.51, 21.64], [-1.12, 3.39, 21.68], [3.57, -0.0, 21.68], [-1.05, 5.95, 21.71], [2.51, 5.96, 23.75], [2.44, 3.4, 23.73], [4.89, 6.77, 23.75], [0.03, 2.52, 23.83], [-1.08, 5.91, 25.79], [1.33, 6.77, 25.87], [5.97, 3.4, 25.86], [3.6, 2.56, 25.86], [0.1, 2.52, 27.95], [4.91, 6.69, 27.91], [2.54, 3.37, 27.99], [2.49, 5.89, 27.99], [1.56, 6.59, 49.62], [3.94, 2.29, 49.63], [2.71, 3.18, 47.71], [0.35, 2.31, 47.71], [1.59, 6.57, 45.74], [3.91, 2.32, 45.74], [2.71, 3.18, 43.76], [2.8, 5.7, 43.76], [1.59, 6.57, 41.79], [3.92, 2.31, 41.79], [2.71, 3.18, 39.82], [0.35, 2.31, 39.82], [1.59, 6.57, 37.85], [3.92, 2.31, 37.85], [2.71, 3.18, 35.88], [2.8, 5.7, 35.88], [1.6, 6.56, 33.89], [3.92, 2.31, 33.91], [2.71, 3.19, 31.95], [0.35, 2.29, 31.89], [1.5, 6.55, 29.99], [3.91, 2.29, 30.0], [2.25, 6.09, 50.91], [3.25, 2.78, 50.91], [-0.89, 3.2, 49.62], [-0.74, 5.68, 49.63], [-1.98, 6.57, 47.71], [2.8, 5.7, 47.71], [-0.86, 3.18, 45.74], [-0.77, 5.7, 45.74], [-1.98, 6.57, 43.76], [0.35, 2.31, 43.76], [-0.86, 3.18, 41.79], [-0.77, 5.7, 41.79], [-1.98, 6.57, 39.82], [2.8, 5.7, 39.82], [-0.86, 3.18, 37.85], [-0.77, 5.7, 37.85], [-1.98, 6.57, 35.88], [0.35, 2.31, 35.88], [-0.85, 3.18, 33.88], [-0.77, 5.7, 33.92], [-1.95, 6.55, 31.94], [2.82, 5.7, 31.92], [-0.9, 3.28, 29.97], [-0.85, 5.77, 29.9], [-0.2, 2.7, 50.91], [-1.44, 6.17, 50.91]], "relaxed_positions_A": [[2.39, 6.08, 6.69], [2.16, 3.69, 7.46], [6.72, 0.17, 7.49], [-0.14, 2.6, 6.96], [-1.05, 5.94, 9.11], [1.39, 6.76, 9.0], [5.98, 3.43, 9.12], [3.62, 2.55, 9.2], [0.04, 2.58, 11.19], [7.12, 0.01, 11.26], [2.43, 3.39, 11.25], [2.46, 5.91, 11.22], [3.6, 2.51, 13.28], [-1.12, 3.39, 13.32], [3.57, 0.0, 13.32], [-1.05, 5.95, 13.35], [2.52, 5.95, 15.37], [2.45, 3.39, 15.41], [0.0, 0.0, 15.41], [0.03, 2.51, 15.44], [-1.08, 5.9, 17.46], [1.33, 6.78, 17.5], [-1.12, 3.39, 17.5], [3.64, 2.57, 17.53], [0.07, 2.57, 19.55], [0.0, 0.0, 19.59], [2.45, 3.39, 19.59], [2.48, 5.9, 19.62], [3.6, 2.51, 21.64], [-1.12, 3.39, 21.68], [3.57, 0.0, 21.68], [-1.05, 5.95, 21.71], [2.51, 5.95, 23.74], [2.44, 3.39, 23.75], [4.89, 6.77, 23.75], [0.03, 2.52, 23.83], [-1.08, 5.91, 25.78], [1.34, 6.76, 25.88], [5.99, 3.4, 25.88], [3.62, 2.56, 25.87], [0.1, 2.51, 27.95], [4.92, 6.68, 27.93], [2.54, 3.37, 27.99], [2.5, 5.89, 27.99], [1.55, 6.59, 49.64], [3.93, 2.29, 49.65], [2.69, 3.19, 47.73], [0.34, 2.31, 47.73], [1.58, 6.57, 45.76], [3.9, 2.32, 45.76], [2.7, 3.19, 43.78], [2.79, 5.71, 43.78], [1.58, 6.58, 41.81], [3.9, 2.32, 41.81], [2.7, 3.19, 39.84], [0.34, 2.32, 39.84], [1.58, 6.58, 37.87], [3.9, 2.32, 37.87], [2.7, 3.19, 35.9], [2.79, 5.71, 35.9], [1.59, 6.57, 33.91], [3.9, 2.32, 33.93], [2.69, 3.2, 31.96], [0.34, 2.29, 31.91], [1.51, 6.55, 30.0], [3.9, 2.3, 30.01], [2.24, 6.1, 50.93], [3.24, 2.79, 50.93], [-0.9, 3.2, 49.64], [-0.76, 5.68, 49.65], [-1.99, 6.58, 47.73], [2.79, 5.7, 47.73], [-0.87, 3.19, 45.76], [-0.78, 5.71, 45.76], [-1.99, 6.58, 43.78], [0.34, 2.32, 43.78], [-0.87, 3.19, 41.81], [-0.78, 5.71, 41.81], [-1.99, 6.58, 39.84], [2.79, 5.71, 39.84], [-0.87, 3.19, 37.87], [-0.78, 5.71, 37.87], [-1.99, 6.58, 35.9], [0.34, 2.32, 35.9], [-0.86, 3.19, 33.9], [-0.78, 5.71, 33.93], [-1.96, 6.55, 31.95], [2.81, 5.72, 31.94], [-0.9, 3.29, 29.97], [-0.85, 5.78, 29.92], [-0.21, 2.71, 50.93], [-1.45, 6.18, 50.93]], "largest_force_eV_per_A": 0.022}, "run_times": ["structure search with the learned potential PET-MAD and D3 (92 atoms): 234 s on 16 vCPUs (AMD EPYC).", "r²SCAN+rVV10 potentials and edges of a bulk crystal in our DFT code, 2 runs (2 to 8 atoms): 3 to 12 s each on 16 vCPUs (AMD EPYC).", "HSE06 band edges of a bulk crystal in our DFT code, 2 runs (2 to 8 atoms): 4 to 9 s each on 16 vCPUs (AMD EPYC).", "r²SCAN+rVV10 relaxation of a slab in our DFT code, 3 runs (44 to 92 atoms): 63 to 445 s each on 16 vCPUs (AMD EPYC, Intel Xeon).", "r²SCAN+rVV10 single point of a slab in our DFT code, 3 runs (44 to 92 atoms): 27 to 274 s each on 16 vCPUs (AMD EPYC, Intel Xeon)."]}